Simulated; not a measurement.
{"material": "Fm-3m TaN(100) on Pbam Ca₂SnO₄(111)", "family": "metals on semiconductors and insulators", "design": {"substrate": "Ca2SnO4", "film": "TaN Fm-3m", "fit": 1}, "method": "One abrupt interface between two stoichiometric slabs in vacuum, at 0 K, with the film strained to the substrate. Indices are on the axes of each space group's standard setting. Each crystal was relaxed beforehand in r²SCAN+rVV10 in VASP. The learned potential PET-MAD ranked its faces and endings, and with D3 chose the arrangement, and but for magnetic metals and some other magnets set the film's thinning and inner displacements and each slab's far face, which DFT holds as they are. r²SCAN+rVV10 in our DFT code (PAW, 480 eV, dipole correction) relaxed up to 6 Å on each side of the interface, and the same atoms of each slab alone, for up to three pairs of endings. The values are those of the pair with the highest work of separation less the cost of its two cuts, which is the potential's less what the bare slabs gain in DFT. Band edges are those of the unstrained bulk crystals in HSE06, plus any spin–orbit shift from r²SCAN in VASP, lined up by the atoms' potentials in each slab's middle, and followed to the interface along any field there.", "check_against_measurements": {"summary": "The barriers were compared with published measurements on 249 pairs, whatever face was measured and with a pair's two barriers related by its measured gap, and were 0.45 eV off for electrons and 0.53 for holes (root mean square), with the largest misses on wide gaps. Their differences between two substrates under one metal beat predicting none, though for electrons only narrowly without the gaps of over 5 eV, but those between two metals on one substrate didn't: they were 0.44 eV off against 0.38, though 70% of those measured at 0.2 eV or more had the right sign. The works were compared with those of 62 pairs, mostly from liquid drops on ceramics or glass and then raised by 28% (the median by which the solid metals' calculated surface energies exceed their liquids' measured surface tensions), and were 0.76 J/m² too high on average, most of all on nitrides, SiC and diamond, and their differences were worse than predicting none (1.04 against 0.54 J/m²). The dipole is unchecked. Where two metals' barriers were calculated to differ by 0.65 eV or more, the measured difference was typically a third of that, so a ranking of metals is the calculation's, and may not hold in real contacts. The 25 electron barriers that were calculated at 0.6 eV or less, with 1.5 eV or more for holes, were 0.5 eV too low on average. About a fifth of the library was added after this comparison: most of its magnets, ordered alloys and semimetals, every crystal of over 24 atoms, and those with Pr, Nd or a noble gas. Eleven electron barriers with those metals, seven of them Cr's, were then 0.77 eV off, or 0.43 without Cr on BN, which was 2.2 eV too low. Three more were stopped unfinished.", "properties": {"electron barrier": {"bar": "missed, with an error in a change of substrate of 0.63 eV, against a bar of 0.40 and 1.31 for predicting no change", "least_change_taken_as_resolved": "0.65 eV"}, "hole barrier": {"bar": "missed, with an error in a change of substrate of 0.80 eV, against a bar of 0.40 and 1.71 for predicting no change", "least_change_taken_as_resolved": "0.8 eV"}}, "failed": {"a barrier's change between two metals on one substrate": "an error of 0.44 eV, against a bar of 0.40 and 0.38 for predicting no change", "work of separation": "an error in a change of 1.04 J/m², against a bar of 0.45 and 0.54 for predicting no change"}}, "known_limit": "Against measurements of liquid metals on crystals with a gap, this method's works of separation did worse than predicting no change. They are those of ideal, clean faces, and can be many times the measured ones, above all on diamond, SiC and nitrides.", "warnings": ["Nothing tests how far the two crystals would react in time, or whether this interface could be grown. Other faces, endings or oxygen contents can give very different values."], "substrate": {"formula": "Ca2SnO4", "space_group": "Pbam", "lattice_lengths_A": [5.748, 9.68, 3.268], "face": "(111)", "cells_in_the_ending": 1, "outer_planes_before_relaxing": "CaO₃, CaO at 0.7 Å, Sn₂O at 1.0 Å, Ca at 1.2 Å", "on_the_relaxed_bare_face": "each element's outermost atom lies at a depth of 0.0 Å for O, 0.3 Å for Ca and 1.0 Å for Sn", "hse06_gap_eV": 4.47, "r2scan_rvv10_gap_without_spin_orbit_coupling_eV": 3.46, "spin_orbit_coupling_included": true, "bare_ionisation_energy_eV": 6.29, "bare_electron_affinity_eV": 1.82}, "film": {"formula": "TaN", "space_group": "Fm-3m", "lattice_lengths_A": [4.389, 4.389, 4.389], "face": "(100)", "cells_in_the_ending": 1, "outer_planes_before_relaxing": "TaN, TaN at 2.2 Å", "on_the_relaxed_bare_face": "each element's outermost atom lies at a depth of 0.0 Å for N and 0.4 Å for Ta", "note": "The lattice lengths are the unstrained crystal's, and the bare levels the strained film's.", "bare_work_function_eV": 3.05}, "fit": "7 cells of TaN(100) on 1 of Ca₂SnO₄(111), with [01-3] along [10-1], in 66.7 Å² and 182 atoms; the film is strained by +4.1% and −5.0% in the plane and +0.5% along its normal", "values": {"electron_barrier_eV": 0.37, "hole_barrier_eV": 4.11, "work_of_separation_J_per_m2": 2.4, "shortest_distance_across_A": 1.92, "interface_dipole_eV": 0.87}, "standard_errors": {}, "definitions": {"electron_barrier_eV": "The substrate's conduction edge less the Fermi level.", "hole_barrier_eV": "The Fermi level less the substrate's valence edge.", "work_of_separation_J_per_m2": "The energy to part the interface into two relaxed slabs, with the film still strained.", "shortest_distance_across_A": "The shortest distance between an atom of the substrate and one of the film.", "interface_dipole_eV": "How far joining raises the film's levels against the substrate's, from where a common vacuum level puts them."}, "search": ["the learned potential PET-MAD, with D3's dispersion, relaxed 32 placings, and has a work of separation of 2.21 J/m² for this one", "Ca₂SnO₄ ends, before relaxing and in one cell of its face, in CaO₃, CaO at 0.7 Å, Sn₂O at 1.0 Å, Ca at 1.2 Å", "TaN ends, before relaxing and in one cell of its face, in TaN, TaN at 2.2 Å"], "other_endings": [], "bonding": "shortest distance across 1.92 Å (Ta–O, the film's atom first); contacts within 1.17 times their covalent radii and 0.7 Å of both atoms' shortest: Ta–O 7.5 per nm² at 1.92–2.36 Å, N–Sn 1.5 per nm² at 2.15 Å, N–Ca 4.5 per nm² at 2.33–2.88 Å, Ta–Sn 1.5 per nm² at 3.00 Å", "structure": {"cell_A": [[6.612, 0.0, 0.0], [1.615, 10.089, 0.0], [0.0, 0.0, 44.8]], "symbols": "O O Ca O Ca O Sn Sn O Ca O Ca O O O O Ca O Ca O Sn Sn O Ca O Ca O O O O Ca O Ca O Sn Sn O Ca O Ca O O O O Ca O Ca O Sn Sn O Ca O Ca O O O O Ca O Ca O Sn Sn O Ca O Ca O O O O Ca O Ca O Sn Sn O Ca O Ca O O O O Ca O Ca O Sn Sn O Ca O Ca O O Ta N Ta N Ta N Ta N Ta N Ta N Ta N Ta N Ta N Ta N Ta N Ta N Ta N Ta N Ta N Ta N Ta N Ta N Ta N Ta N Ta N Ta N Ta N Ta N Ta N Ta N Ta N Ta N Ta N Ta N Ta N Ta N Ta N Ta N Ta N Ta N Ta N Ta N Ta N Ta N Ta N Ta N", "substrate_atoms": 98, "positions_from_the_learned_potential_A": [[7.23, 8.72, 6.79], [1.83, 0.02, 7.09], [6.73, 3.78, 7.04], [5.85, 5.8, 7.22], [5.01, 8.51, 7.23], [4.54, 3.34, 7.41], [4.02, 5.23, 7.87], [6.55, 0.04, 7.77], [3.27, 7.06, 7.81], [2.81, 1.87, 7.92], [2.01, 4.48, 8.18], [7.61, 6.91, 8.15], [4.55, 0.5, 8.62], [0.41, 1.94, 8.39], [5.71, 7.8, 9.44], [1.76, 9.22, 9.62], [5.21, 2.7, 9.68], [4.23, 4.99, 9.9], [3.45, 7.73, 10.07], [2.92, 2.48, 10.19], [2.24, 4.38, 10.37], [6.37, 9.46, 10.37], [1.61, 6.29, 10.46], [1.11, 1.11, 10.67], [6.94, 3.71, 10.96], [5.97, 6.06, 11.02], [4.44, 9.7, 11.26], [5.46, 1.05, 11.29], [4.09, 6.96, 12.18], [6.71, 8.41, 12.2], [3.61, 1.97, 12.39], [2.6, 4.27, 12.47], [1.81, 6.9, 12.77], [1.34, 1.7, 12.92], [0.66, 3.6, 13.08], [4.77, 8.64, 13.08], [6.58, 5.5, 13.23], [6.11, 0.3, 13.38], [5.33, 2.93, 13.69], [4.31, 5.23, 13.77], [2.83, 8.88, 13.96], [3.84, 0.24, 13.98], [2.47, 6.16, 14.91], [5.1, 7.61, 14.93], [2.0, 1.17, 15.12], [0.98, 3.47, 15.19], [6.81, 6.1, 15.5], [6.34, 0.9, 15.65], [5.65, 2.8, 15.8], [3.15, 7.84, 15.8], [4.97, 4.7, 15.96], [6.11, 9.59, 16.11], [3.71, 2.13, 16.42], [2.7, 4.43, 16.49], [7.82, 8.08, 16.68], [3.84, 9.53, 16.7], [7.47, 5.36, 17.63], [3.48, 6.81, 17.65], [0.38, 0.37, 17.84], [5.98, 2.67, 17.92], [5.2, 5.3, 18.23], [4.72, 0.1, 18.38], [4.04, 2.0, 18.53], [1.54, 7.04, 18.53], [3.35, 3.9, 18.68], [4.5, 8.79, 18.84], [2.1, 1.33, 19.14], [1.08, 3.63, 19.22], [6.21, 7.28, 19.41], [2.22, 8.73, 19.43], [5.83, 4.58, 20.32], [1.86, 6.03, 20.4], [6.98, 9.67, 20.59], [4.39, 1.82, 20.65], [3.56, 4.53, 20.92], [4.68, 9.36, 21.2], [2.45, 1.2, 21.24], [6.5, 6.26, 21.25], [1.74, 3.08, 21.4], [2.88, 7.91, 21.48], [0.5, 0.56, 22.02], [6.1, 2.91, 21.82], [4.56, 6.48, 22.24], [7.24, 7.96, 22.15], [4.21, 3.64, 22.91], [6.8, 5.07, 22.93], [5.33, 8.85, 23.46], [2.8, 1.09, 23.43], [1.96, 3.75, 23.64], [3.24, 8.7, 24.48], [0.92, 0.49, 24.07], [5.0, 5.27, 24.02], [6.94, 2.43, 24.49], [1.33, 7.42, 24.22], [7.24, 9.91, 24.59], [4.67, 2.0, 24.37], [2.36, 5.6, 24.74], [5.81, 7.11, 24.79], [5.1, 1.63, 37.66], [3.09, 0.91, 38.01], [3.12, 1.03, 35.73], [5.13, 1.76, 35.48], [5.12, 1.67, 33.27], [3.12, 0.94, 33.47], [3.13, 1.16, 31.27], [5.13, 1.98, 31.06], [5.19, 1.82, 28.82], [3.15, 1.14, 29.06], [3.06, 1.26, 26.92], [5.1, 1.96, 26.69], [6.5, 4.51, 37.66], [4.5, 3.79, 38.01], [4.52, 3.91, 35.73], [6.53, 4.64, 35.48], [6.53, 4.55, 33.27], [4.53, 3.82, 33.47], [4.5, 4.14, 31.25], [6.57, 4.69, 31.03], [6.59, 4.67, 28.81], [4.56, 3.89, 29.06], [4.61, 4.25, 26.82], [6.62, 4.96, 26.64], [2.49, 3.07, 37.66], [0.49, 2.35, 38.01], [0.51, 2.47, 35.73], [2.52, 3.2, 35.48], [2.52, 3.11, 33.27], [0.52, 2.38, 33.47], [0.57, 2.55, 31.27], [2.54, 3.34, 30.99], [2.51, 3.37, 28.74], [0.55, 2.55, 29.03], [0.53, 2.71, 26.68], [2.62, 3.31, 26.4], [1.3, 7.39, 37.66], [5.91, 6.67, 38.01], [5.93, 6.8, 35.73], [1.33, 7.52, 35.48], [1.32, 7.44, 33.27], [5.93, 6.7, 33.47], [5.98, 6.85, 31.27], [1.32, 7.69, 31.04], [1.29, 7.77, 28.8], [5.97, 6.86, 29.05], [5.92, 7.1, 26.77], [1.37, 7.67, 26.63], [3.9, 5.95, 37.66], [1.9, 5.23, 38.01], [1.92, 5.36, 35.73], [3.93, 6.08, 35.48], [3.93, 6.0, 33.27], [1.92, 5.26, 33.47], [1.94, 5.51, 31.25], [3.92, 6.34, 31.09], [4.01, 6.05, 28.92], [1.93, 5.58, 28.98], [2.06, 5.41, 26.61], [3.94, 6.38, 26.84], [1.09, 0.19, 37.66], [7.31, 9.56, 38.01], [7.34, 9.68, 35.73], [1.12, 0.32, 35.48], [1.11, 0.23, 33.27], [7.34, 9.59, 33.47], [7.33, 9.86, 31.28], [1.12, 0.45, 30.95], [1.12, 0.39, 28.73], [7.33, 9.83, 29.07], [7.31, 9.85, 26.74], [1.1, 0.59, 26.39], [5.31, 8.83, 37.66], [3.3, 8.12, 38.01], [3.33, 8.24, 35.73], [5.33, 8.96, 35.48], [5.33, 8.88, 33.27], [3.33, 8.15, 33.47], [3.3, 8.45, 31.27], [5.35, 9.05, 31.03], [5.35, 9.03, 28.8], [3.35, 8.27, 29.01], [3.33, 8.56, 26.7], [5.31, 9.28, 26.57]], "relaxed_positions_A": [[7.23, 8.72, 6.79], [1.83, 0.02, 7.09], [6.73, 3.78, 7.04], [5.85, 5.8, 7.22], [5.01, 8.51, 7.23], [4.54, 3.34, 7.41], [4.02, 5.23, 7.87], [6.55, 0.04, 7.77], [3.27, 7.06, 7.81], [2.81, 1.87, 7.92], [2.01, 4.48, 8.18], [7.61, 6.91, 8.15], [4.55, 0.5, 8.62], [0.41, 1.94, 8.39], [5.71, 7.8, 9.44], [1.76, 9.22, 9.62], [5.21, 2.7, 9.68], [4.23, 4.99, 9.9], [3.45, 7.73, 10.07], [2.92, 2.48, 10.19], [2.24, 4.38, 10.37], [6.37, 9.46, 10.37], [1.61, 6.29, 10.46], [1.11, 1.11, 10.67], [6.94, 3.71, 10.96], [5.97, 6.06, 11.02], [4.44, 9.7, 11.26], [5.46, 1.05, 11.29], [4.09, 6.96, 12.18], [6.71, 8.41, 12.2], [3.61, 1.97, 12.39], [2.6, 4.27, 12.47], [1.81, 6.9, 12.77], [1.34, 1.7, 12.92], [0.66, 3.6, 13.08], [4.77, 8.64, 13.08], [6.58, 5.5, 13.23], [6.11, 0.3, 13.38], [5.33, 2.93, 13.69], [4.31, 5.23, 13.77], [2.83, 8.88, 13.96], [3.84, 0.24, 13.98], [2.47, 6.16, 14.91], [5.1, 7.61, 14.93], [2.0, 1.17, 15.12], [0.98, 3.47, 15.19], [6.81, 6.1, 15.5], [6.34, 0.9, 15.65], [5.65, 2.8, 15.8], [3.15, 7.84, 15.8], [4.97, 4.7, 15.96], [6.11, 9.59, 16.11], [3.71, 2.13, 16.42], [2.7, 4.43, 16.49], [7.82, 8.08, 16.68], [3.84, 9.53, 16.7], [7.47, 5.36, 17.63], [3.48, 6.81, 17.65], [0.38, 0.37, 17.84], [5.98, 2.67, 17.92], [5.2, 5.3, 18.23], [4.72, 0.1, 18.38], [4.04, 2.0, 18.53], [1.54, 7.04, 18.53], [3.35, 3.9, 18.68], [4.5, 8.79, 18.84], [2.1, 1.33, 19.14], [1.08, 3.63, 19.22], [6.21, 7.28, 19.41], [2.22, 8.73, 19.43], [5.83, 4.58, 20.31], [1.87, 6.03, 20.37], [6.98, 9.65, 20.6], [4.4, 1.83, 20.62], [3.57, 4.53, 20.94], [4.69, 9.37, 21.16], [2.46, 1.21, 21.24], [6.51, 6.26, 21.26], [1.74, 3.08, 21.38], [2.9, 7.93, 21.53], [0.5, 0.56, 21.97], [6.1, 2.91, 21.86], [4.58, 6.46, 22.22], [7.24, 7.95, 22.14], [4.21, 3.63, 22.92], [6.82, 5.08, 22.92], [5.33, 8.86, 23.47], [2.81, 1.1, 23.35], [1.97, 3.72, 23.66], [3.22, 8.65, 24.37], [0.91, 0.48, 24.02], [5.03, 5.26, 24.04], [6.89, 2.46, 24.46], [1.33, 7.39, 24.24], [7.22, 9.92, 24.58], [4.64, 1.99, 24.42], [2.36, 5.56, 24.76], [5.8, 7.12, 24.78], [5.09, 1.51, 37.67], [3.09, 0.8, 38.03], [3.11, 0.92, 35.75], [5.12, 1.64, 35.5], [5.12, 1.56, 33.29], [3.12, 0.83, 33.49], [3.14, 1.31, 31.3], [5.18, 1.95, 31.04], [5.28, 1.76, 28.8], [3.18, 1.28, 29.02], [2.95, 1.2, 26.91], [5.05, 1.94, 26.72], [6.5, 4.4, 37.67], [4.5, 3.68, 38.03], [4.52, 3.8, 35.75], [6.53, 4.53, 35.5], [6.53, 4.44, 33.29], [4.52, 3.71, 33.49], [4.56, 4.09, 31.3], [6.56, 4.87, 31.06], [6.54, 4.73, 28.85], [4.56, 3.88, 29.1], [4.67, 4.23, 26.84], [6.64, 4.98, 26.68], [2.49, 2.96, 37.67], [0.49, 2.24, 38.03], [0.51, 2.36, 35.75], [2.52, 3.09, 35.5], [2.52, 3.0, 33.29], [0.51, 2.27, 33.49], [0.56, 2.72, 31.31], [2.54, 3.45, 31.02], [2.52, 3.45, 28.76], [0.57, 2.65, 29.06], [0.51, 2.66, 26.71], [2.63, 3.3, 26.43], [1.29, 7.28, 37.67], [5.9, 6.56, 38.03], [5.93, 6.68, 35.75], [1.32, 7.41, 35.5], [1.32, 7.32, 33.29], [5.93, 6.59, 33.49], [5.96, 7.06, 31.3], [1.36, 7.75, 31.04], [1.32, 7.81, 28.79], [5.96, 6.97, 29.02], [5.87, 7.24, 26.76], [1.34, 7.66, 26.63], [3.9, 5.84, 37.67], [1.89, 5.12, 38.03], [1.92, 5.24, 35.75], [3.93, 5.97, 35.5], [3.92, 5.88, 33.29], [1.92, 5.15, 33.49], [1.94, 5.61, 31.3], [3.97, 6.27, 31.08], [4.05, 6.02, 28.91], [1.94, 5.63, 28.98], [2.03, 5.37, 26.64], [3.92, 6.39, 26.85], [1.09, 0.07, 37.67], [7.31, 9.44, 38.03], [7.33, 9.57, 35.75], [1.11, 0.2, 35.5], [1.11, 0.12, 33.29], [7.34, 9.47, 33.49], [7.34, 9.92, 31.32], [1.15, 0.51, 31.02], [1.12, 0.43, 28.85], [7.3, 9.79, 29.1], [7.37, 9.88, 26.71], [1.12, 0.57, 26.16], [5.3, 8.72, 37.67], [3.3, 8.0, 38.03], [3.32, 8.12, 35.75], [5.33, 8.85, 35.5], [5.33, 8.76, 33.29], [3.33, 8.03, 33.49], [3.35, 8.46, 31.31], [5.35, 9.21, 31.03], [5.27, 9.13, 28.79], [3.34, 8.31, 29.02], [3.29, 8.58, 26.73], [5.32, 9.32, 26.52]], "largest_force_eV_per_A": 0.061}, "run_times": ["structure search with the learned potential PET-MAD and D3 (182 atoms): 314 s on 16 vCPUs (AMD EPYC).", "r²SCAN+rVV10 potentials and edges of a bulk crystal in our DFT code (14 atoms): 17 s on 16 vCPUs (Intel Xeon).", "HSE06 band edges of a bulk crystal in our DFT code (14 atoms): 13 s on 16 vCPUs (AMD EPYC).", "r²SCAN+rVV10 relaxation of a slab in our DFT code, 4 runs (84 to 182 atoms): 128 to 3,350 s each on 16 vCPUs (Intel Xeon).", "r²SCAN+rVV10 single point of a slab in our DFT code (182 atoms): 426 s on 60 vCPUs (Intel Xeon).", "r²SCAN+rVV10 single point of a slab in our DFT code, 2 runs (84 to 98 atoms): 79 to 213 s each on 16 vCPUs (Intel Xeon)."]}